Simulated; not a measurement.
{"property": "local vibrational modes of a defect", "host": "zinc-blende GaSb", "formula": "GaSb", "defect": "Be on a site of Ga paired with Te on a site of Sb", "symbol": "Be_Ga–Te_Sb", "charge": "0", "space_group_of_the_host": "F-43m", "series": ["Local modes of Be on a site of Ga paired with another defect, in zinc-blende GaSb", "Local modes of Be_Ga–Te_Sb in zinc-blende GaSb, by charge", "Local modes of Be_Ga–Te_Sb(0) across hosts"], "method": "Every value is calculated by DFT, and not measured, in the plane-wave PAW program VASP 6.6.1, and is in the meta-GGA r²SCAN unless it's under another method's name. The cell has 64 sites, on the lattice of r²SCAN in our DFT code, with a shifted 2×2×2 k-mesh, a cutoff of 500 eV and the PAW files Be, Ga_d_GW, Sb_GW and Te_GW. Each run began with a rough one in PBEsol. The form and spin that it starts from were the lowest at this charge in HSE06, in a search of many sites, shapes and spins in our DFT code, on an earlier build, in which this charge is stable for some Fermi levels. That leaves out states whose carrier spreads into the host's bands. Such a search misses a lower form in about 4% of cases. r²SCAN relaxed that start, and moved the light atom (Be#1) by ±0.02 Å along three axes. The other force constants began as the perfect supercell's in r²SCAN, with guessed springs for new bonds. Those that a local mode needs were then calculated, by further moves along it, until at least 95% of it lay along calculated moves. That analysis is by our own code. To compare methods, r²SCAN, the screened hybrid HSE06 and the GGAs PBEsol and RPBE were each set to relax the defect in a cell of 64 sites with one k-point, and to move it there along the highest of those modes, up to three (only the highest of a degenerate set), allowing for a small change in their shape. All keep that one lattice. Each method's own would change its values. There is no dispersion term, spin–orbit coupling, temperature or zero-point expansion of the lattice.", "lab_check": "For modes of heavier atoms, r²SCAN passed a check against 45 measured lines in semiconductors, with none in an oxide. It found no mode for one. Its harmonic values of the rest were 2.0% off on average and 9% at worst, and its changes between defects in one host were 8% off, with the right sign in 269 of the 270 that were over 3%. HSE06 was about 2% off, and PBEsol and RPBE 3 to 4% too low. Over both H and heavier atoms, 45 isotope shifts were 4.6% off. Most of the measured lines were read in abstracts, reviews and tables, and no mode in a gap of the host's bands was among them.", "known_error": "No larger cell was tried in this host. In silicon, a cell of this size with this k-mesh mostly gave wavenumbers up to 3% lower than one of 216 sites, and another structure for H beside Pt or Ag. Harder PAW files at 950 eV changed 115 defects' modes by 0.5% on average and 7% at most. Moving every atom changed three defects' by at most 0.2%. A mode near a band's edge can count as local in one cell and not in another, and one can be missed if it's weakly localised, above all in a gap, or if it lies mostly on a displaced neighbour. Under 1,000 cm⁻¹ HSE06's values, which come from its forces, are now and then rough. ", "definitions": "A local mode here lies outside the perfect crystal's phonon bands (over 1% above their top, or in a gap and 2.5% clear of them), and has at least 30% of its kinetic energy on the light atoms and their neighbours. The defect's other atoms may have modes of their own, which are given apart, and only where they were calculated and lie over 2% above the bands. The point group is that of the atoms within about 3 Å of the defect, to 0.05 Å. Modes that it makes degenerate are given as one, at their mean, since the cell's shape and its k-points can split them, and can lower the point group too. Wavenumbers are harmonic unless they're called anharmonic, and are for each element's commonest isotope. Whether a mode shows in infrared absorption or Raman scattering isn't calculated. A light atom's force constants and own wavenumbers are with every other atom held, along its three principal axes, and aren't lines of a spectrum. Its quartiles are those of the wavenumbers among which its kinetic energy along that axis is shared once all atoms move. Inside the host's bands these are rough, since they rest mostly on the perfect crystal's force constants, and are no sharp lines. A small v is a vacancy.", "structure_in_r²SCAN": {"shape": "One Be lies on a 4-fold site of Ga, with 3 Sb at 2.48 Å and 1 Te at 2.57 Å. One Te lies on a 4-fold site of Sb, with 1 Be at 2.57 Å and 3 Ga at 2.76 Å. Those two atoms are 2.57 Å apart.", "point_group": "C3v", "atoms_Å": {"Be#1": "0.000 0.000 0.000", "Sb#2": "1.426 -1.427 -1.448", "Sb#3": "1.426 1.449 1.426", "Sb#4": "-1.448 -1.426 1.426", "Te#5": "-1.481 1.481 -1.481"}, "largest_force_left_eV/Å": 0.003}, "electrons_in_r²SCAN": {"net_spin_μB": 0, "least_gap_within_one_spin_at_the_k_point_eV": 1.04, "energies_of_other_net_spins_above_it_unrelaxed_with_64_sites_and_one_k_point_eV": {"2 μB": 0.97}}, "top_of_the_host's_phonon_bands_in_r²SCAN": "232 cm⁻¹, from the force constants of a perfect cell of 216 sites. Those lack the long-range field of the longest longitudinal optical waves, which may lie higher, or in a gap. Without that field a gap among the optical bands can also close, and a mode in it then isn't listed.", "local_modes": [{"r²SCAN_wavenumber_cm⁻¹": 445, "degeneracy": 2, "split_in_this_cell_into_cm⁻¹": [445, 445], "lies": "92% above the host's phonon bands", "shares_of_its_kinetic_energy": {"Be#1": 0.96}, "by_method_with_64_sites_and_one_k_point_cm⁻¹": {"r²SCAN": 451, "HSE06": 460, "PBEsol": 451, "RPBE": 469}, "methods'_range_as_%_of_their_mean": 4.0}, {"r²SCAN_wavenumber_cm⁻¹": 362, "degeneracy": 1, "lies": "56% above the host's phonon bands", "shares_of_its_kinetic_energy": {"Be#1": 0.95}, "moves_for_a_longest_of_1": {"Be#1": "0.58 -0.58 0.58"}, "changes_of_bonds_with_those_moves": {"Be#1–Sb#3": -0.35, "Be#1–Sb#4": -0.35, "Be#1–Sb#2": -0.35, "Be#1–Te#5": 1.03}, "direction_of_Be#1's_move": "0° from a ⟨111⟩ direction", "by_method_with_64_sites_and_one_k_point_cm⁻¹": {"r²SCAN": 355, "HSE06": 365, "PBEsol": 367, "RPBE": 387}, "methods'_range_as_%_of_their_mean": 8.9}], "light_atoms_in_r²SCAN": [{"atom": "Be#1", "neighbours_Å": {"Sb#3": 2.483, "Sb#4": 2.483, "Sb#2": 2.483, "Te#5": 2.566}, "principal_axes": [{"axis": "0.78 0.17 -0.60", "force_constant_eV/Å²": 6.3, "own_wavenumber_cm⁻¹": 436, "quartiles_cm⁻¹": [450, 450, 450]}, {"axis": "-0.25 -0.80 -0.55", "force_constant_eV/Å²": 6.28, "own_wavenumber_cm⁻¹": 435, "quartiles_cm⁻¹": [440, 440, 440]}, {"axis": "0.58 -0.58 0.58", "force_constant_eV/Å²": 4.15, "own_wavenumber_cm⁻¹": 354, "quartiles_cm⁻¹": [360, 360, 360]}]}], "bonds_by_method_with_64_sites_and_one_k_point_Å": {"mean from Be#1 to Sb#3, Sb#4 and Sb#2": {"r²SCAN": 2.482, "HSE06": 2.474, "PBEsol": 2.474, "RPBE": 2.457}}, "host_crystal": {"primitive_cell_Å": ["3.0663 -3.0663 0.0000", "-3.0662 0.0000 -3.0659", "3.0663 3.0663 0.0000"], "supercell_matrices": {"64 sites": [[2, 4, 2], [2, 0, 2], [2, 0, -2]]}}, "run_times": ["r²SCAN relaxation, force constants and local modes, in VASP, in the small cell, on a 2×2×2 k-mesh (64 atoms): 3,423 s on 32 vCPUs (Intel Xeon).", "r²SCAN relaxation and displacements, in VASP, in the small cell (64 atoms): 1,068 s on 16 vCPUs (AMD EPYC).", "HSE06 relaxation and displacements, in VASP, in the small cell (64 atoms): 2,154 s on 32 vCPUs (AMD EPYC).", "PBEsol relaxation and displacements, in VASP, in the small cell (64 atoms): 855 s on 16 vCPUs (AMD EPYC).", "RPBE relaxation and displacements, in VASP, in the small cell (64 atoms): 632 s on 16 vCPUs (Intel Xeon).", "r²SCAN single point at another spin, in VASP, in the small cell (64 atoms): 186 s on 32 vCPUs (AMD EPYC)."]}